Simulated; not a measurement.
{"step": "CH3CH* → CH3C* + H*", "face": "δ-Ni₂Si(100)", "method": "r²SCAN+rVV10 single points in two plane-wave PAW programs, our DFT code and VASP 6.6.1 (at 600 eV, mostly on its GW or hard potentials, with real-space projectors and from a rough start in RPBE), on a saddle and the minima on its two sides, as rev-vdW-DF2 made them from a learned potential's path. They share the slab of 72 atoms, the k-mesh and the smearing. Both values are without spin, so that they can be compared. rev-vdW-DF2 found no moment at the saddle, though r²SCAN may have a lower, magnetic state. The minima needn't be the lowest states of the reactants and products, and a star marks what is adsorbed. This tests the programs, and says nothing of the functional's own error.", "bonded": {"before": "C to 2 Ni and 1 Si; H to 1 Ni", "top": "C to 2 Ni and 1 Si; H to 1 Ni", "after": "C to 2 Ni and 1 Si; H to 1 Ni"}, "top_above_the_minimum_before_it_eV": {"our DFT code": 0.393, "VASP": 0.396, "difference": "0.003 eV, 0.8% of their mean size"}, "top_above_the_minimum_after_it_eV": {"our DFT code": 0.091, "VASP": 0.09, "difference": "0.001 eV, of values near zero"}, "run_times": ["r²SCAN+rVV10 single point on a slab in our DFT code, with a search for lower electronic states, 3 runs (78 atoms): 102 to 147 s each on 16 vCPUs (AMD EPYC)."]}